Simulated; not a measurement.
{"series": "Local modes of Si_Hf–v_Hf in hafnon, HfSiO₄, by charge", "what_changes": "the charge", "about": "These values are gathered from the members' own records, and the series may have further members that aren't given here. A pair of members is compared in the methods that have both. The methods disagree on it if two put it in opposite orders, each by more than any stated margin, and it's otherwise too close to tell if one is within that margin. Signs are counted likewise. A percentage is null where the mean size is within the margin. Agreement between methods doesn't show that they're right.", "quantities": [{"quantity": "the harmonic wavenumber of the highest local vibrational mode of the defect's light atoms and their neighbours, in cm⁻¹", "methods_and_checks": ["Plane-wave PAW DFT in VASP, by finite displacements, in cells of 64 to 224 sites. Each method relaxes the defect itself, on one fixed lattice. A mode counts as local only outside the host's phonon bands, so a defect with none may still vibrate faster than one whose mode lies in a gap between them. Another method's value is for the mode that is highest in r²SCAN, though it may not be that method's own highest. It's r²SCAN's value times their ratio, which may be from a smaller cell or fewer k-points. A small v is a vacancy. For modes of heavier atoms, r²SCAN passed a check against 45 measured lines in semiconductors, with none in an oxide. It found no mode for one. Its harmonic values of the rest were 2.0% off on average and 9% at worst, and its changes between defects in one host were 8% off, with the right sign in 269 of the 270 that were over 3%. HSE06 was about 2% off, and PBEsol and RPBE 3 to 4% too low."], "members": [{"member": "-4", "note": "In r²SCAN it lies in the gap between the host's phonon bands, from 681 to 877 cm⁻¹. The light atom with the largest share is Si (25%), which is nearest to O at 1.59 Å and O at 1.59 Å. The defect has another mode, which lies higher and above the bands, but has no value here.", "r²SCAN": 786.0, "HSE06": 787.0, "PBEsol": 768.0, "RPBE": 778.0}, {"member": "0", "note": "In r²SCAN it lies 2% above the host's phonon bands, but so near them that the longest longitudinal optical waves, which the cell lacks, may reach it. It's mostly a motion of the atoms about the light ones. A small gap between its levels may soften it.", "r²SCAN": 1135.0, "HSE06": 1150.0, "PBEsol": 1112.0}], "agreement": {"margin": 10.0, "all methods": {"on_each_member's_sign": {"agree": 2, "disagree": 0}, "on_each_pair's_order": {"agree": 1, "disagree": 0}}, "HSE06 against r²SCAN": {"on_each_member's_sign": {"agree": 2, "disagree": 0}, "on_each_pair's_order": {"agree": 1, "disagree": 0}, "mean_difference": 8.0, "mean_absolute_difference_as_percent_of_the_mean_size": 0.8, "mean_absolute_difference_in_changes_between_members_as_percent_of_their_mean_size": 4.0}, "PBEsol against r²SCAN": {"on_each_member's_sign": {"agree": 2, "disagree": 0}, "on_each_pair's_order": {"agree": 1, "disagree": 0}, "mean_difference": -20.5, "mean_absolute_difference_as_percent_of_the_mean_size": 2.1, "mean_absolute_difference_in_changes_between_members_as_percent_of_their_mean_size": 1.4}}}]}